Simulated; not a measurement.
{"what": "the Ga 2p XPS line, atom by atom", "series": ["the Ga 2p line in this stack, by the atom's bonds and depth, with typical atoms of the commonest and the most unlike bondings", "the core lines of Al₀.₂₅Ga₀.₇₅N on GaN(0001) and of stacks of the same bonding, by the barrier's share of Al", "the Ga 2p line of a film, from that of the GaN beside it, by the film"], "stack": "Al₀.₂₅Ga₀.₇₅N on GaN(0001)", "model": "The clean cell has 320 atoms and is 12.7 × 11.0 Å in the plane. It repeats 13 Å of GaN and 13 Å of Al₀.₂₅Ga₀.₇₅N, with no vacuum. The cell is a coherent (0001) superlattice of 13 Å of GaN and 13 Å of Al₀.₂₅Ga₀.₇₅N, with GaN's r²SCAN lattice constant in the plane (a = 3.184 Å). The Al₀.₂₅Ga₀.₇₅N is stretched by 0.7%. An alloy is ordered, so that each site's four neighbours have their sublattice's mean composition, and its band edges differ somewhat from a random one's. The stack has no carriers to screen its interfaces' polarisation charges, so each layer has a field, and there is no electron gas. It was built from the ideal lattices, and r²SCAN relaxed its atoms and its period.", "method": "XPS binding energies by ΔSCF in VASP 6.6.1, with plane waves to 420 eV and PAW potentials, in the screened hybrid HSE06, the meta-GGA r²SCAN and the GGA PBEsol, each self-consistent. A binding energy is the total energy with one core electron taken from one atom, less the ground state's, with the atoms held. The valence electrons relax about the hole. The hole is spherical and has no spin, and the other core electrons are frozen, so there are no multiplets, spin–orbit splittings, satellites or widths. The structures were relaxed beforehand in our DFT code's HSE06. The runs have the one k-point (¼, ¼, ¼). The electron leaves the cell, and the hole's periodic images are removed by this study's own solution of Komsa and Pasquarello's model, with the layers' calculated optical permittivities. That leaves a lone hole at its nearest interface, with the thick layer on each side going on for ever, and with any layer of under 8.5 Å between them as it is. No layer has free carriers. The PAW files are Al_GW, Ga_d and N. VASP's warning from BRMIX comes once, as a charged cell's run starts from neutral atoms' densities, and is harmless there. Where mixing didn't settle, a run went on by direct minimisation, and any error from FEXCP is that first try's.", "known_errors": "Against measurements, this study's HSE06 values (r²SCAN's at metals) were off on average by 0.32 eV (28.4%) in 55 shifts of atoms at interfaces or defects (with the right sign in 50 of the 51 of 0.3 eV or more), 0.33 eV (12.1%) in 16 shifts between layers (with the right sign in 16 of the 16 of 0.3 eV or more) and 0.42 eV (42% of a typical shift of 1 eV) in 38 lines counted from another element's or from a metal's Fermi level. Our marks are 25% with nine right signs in ten for each of the first two groups, and 0.5 eV for the third. By those, the first misses. Without GeO₂'s values, whose miss led us to change Ge's PAW file, the first group was 0.29 eV (26.6%) off, and the first misses. 49 more measured values have no calculated one. A measured peak's assignment to a bonding is itself often inferred, and some were measured on another shell, as Ga's and Ge's 3d. Of the shifts in the first two groups, Ga's 6 were 0.39 eV (55%) off, too small. As a test of the frozen core, HSE06's shifts between gas molecules were set against all-electron ΔSCF in PySCF: Ga 2p was, on average over 2 shifts, 0.08 eV (5%) too large. In r²SCAN, a cell of twice the area moved six shifts in three clean stacks by up to 0.04 eV (4% of a shift of 1 eV), and a 4 × 4 mesh of k-points by up to 0.01. A shift between two layers includes this model's interface dipole. Its error can only be judged from the band offsets, which have the functional's own error too.", "conventions": "A shift is positive where the binding energy is higher, and counts from a layer's mean line in the clean stack: Ga 2p from that of the GaN. A mean line is that of the layer's regular inner atoms, with their mean initial state and the mean screening of up to three of them. A shift's initial-state part is that of the core's Kohn–Sham level in the ground state, and its final-state part is the rest, which comes from how the hole is screened. Each binding energy is calculated as a difference from the same line in a gas. A shift uses no measured value. The valence edge of GaN is its bulk's, at the layer's middle in the clean stack, in each functional's own bands, and a crystal's includes spin–orbit coupling. Its distance from this cell's last filled level is our DFT code's, with r²SCAN's for PBEsol. A measurement from the Fermi level is higher by that level's height over the edge. An IAO charge is an atom's charge in our DFT code's intrinsic atomic orbitals, in HSE06, without the hole. Atoms keep their numbers in the clean stack. A depth counts from the plane that divides two layers, which an interface's own atoms can lie on either side of. Interface 1 is the Ga face, (0001), of GaN under Al₀.₂₅Ga₀.₇₅N. Interface 2 is the N face, (000-1), of GaN against Al₀.₂₅Ga₀.₇₅N.", "mean_lines": [{"line": "Ga 2p", "layer": "GaN", "inner_atoms": 48, "of_which_a_hole_counts_in_the_mean": 1, "shift_eV": "the zero", "Ga 2p binding energy from the valence edge of GaN, less that of gaseous GaCl₃ from the vacuum, eV": {"HSE06": -11.14, "r²SCAN": -10.56, "PBEsol": -10.24}, "standard_deviation_of_their_initial_state_shifts_in_PBEsol_eV": 0.02, "slope_of_the_layer's_initial_state_shifts_along_z_in_PBEsol_eV_per_nm": 0.08, "part of the line that is screening by the other layers, in the continuum model, eV": 0.0}, {"line": "Ga 2p", "layer": "Al₀.₂₅Ga₀.₇₅N", "inner_atoms": 36, "of_which_a_hole_counts_in_the_mean": 1, "shift_eV": {"HSE06": 0.1, "r²SCAN": 0.1, "PBEsol": 0.1}, "Ga 2p binding energy from the valence edge of GaN, less that of gaseous GaCl₃ from the vacuum, eV": {"HSE06": -11.04, "r²SCAN": -10.46, "PBEsol": -10.14}, "standard_deviation_of_their_initial_state_shifts_in_PBEsol_eV": 0.02, "slope_of_the_layer's_initial_state_shifts_along_z_in_PBEsol_eV_per_nm": -0.09, "part of the line that is screening by the other layers, in the continuum model, eV": 0.0}], "atoms_with_a_hole": [{"atom": "Ga89", "place": "6.2 Å into the GaN from interface 1", "bonds_angstrom": {"N69": 1.945, "N78": 1.945, "N65": 1.945, "N105": 1.956}, "iao_charge": 0.85, "Ga 2p shift, eV": {"HSE06": 0.0, "r²SCAN": 0.0, "PBEsol": 0.0}, "parts_of_PBEsol's_shift_eV": {"initial_state": 0.0, "final_state": 0.0}}, {"atom": "Ga155", "place": "1.0 Å into the GaN from interface 1", "bonds_angstrom": {"N131": 1.945, "N135": 1.945, "N144": 1.946, "N171": 1.961}, "iao_charge": 0.85, "Ga 2p shift, eV": {"HSE06": 0.06, "r²SCAN": 0.06, "PBEsol": 0.06}, "parts_of_PBEsol's_shift_eV": {"initial_state": 0.05, "final_state": 0.01}}, {"atom": "Ga181", "place": "1.6 Å into the Al₀.₂₅Ga₀.₇₅N from interface 1", "bonds_angstrom": {"N161": 1.945, "N169": 1.956, "N176": 1.956, "N197": 1.957}, "iao_charge": 0.85, "Ga 2p shift, eV": {"HSE06": 0.12, "r²SCAN": 0.12, "PBEsol": 0.11}, "parts_of_PBEsol's_shift_eV": {"initial_state": 0.09, "final_state": 0.02}}, {"atom": "Ga255", "place": "6.1 Å into the Al₀.₂₅Ga₀.₇₅N from interface 2", "bonds_angstrom": {"N227": 1.95, "N229": 1.956, "N236": 1.956, "N271": 1.959}, "iao_charge": 0.85, "Ga 2p shift, eV": {"HSE06": 0.1, "r²SCAN": 0.1, "PBEsol": 0.1}, "parts_of_PBEsol's_shift_eV": {"initial_state": 0.06, "final_state": 0.04}}], "agreement_of_the_functionals_on_those_shifts": {"margin": 0.1, "all methods": {"on_each_atom's_sign": {"agree": 1, "disagree": 0, "too_close_to_tell": 3}, "on_each_pair's_order": {"agree": 1, "disagree": 0, "too_close_to_tell": 5}}, "r²SCAN against HSE06": {"on_each_atom's_sign": {"agree": 1, "disagree": 0, "too_close_to_tell": 3}, "on_each_pair's_order": {"agree": 1, "disagree": 0, "too_close_to_tell": 5}, "mean_difference": 0.0, "mean_absolute_difference_as_percent_of_the_mean_size": null, "mean_absolute_difference_in_changes_between_atoms_as_percent_of_their_mean_size": null}, "PBEsol against HSE06": {"on_each_atom's_sign": {"agree": 1, "disagree": 0, "too_close_to_tell": 3}, "on_each_pair's_order": {"agree": 1, "disagree": 0, "too_close_to_tell": 5}, "mean_difference": -0.0025, "mean_absolute_difference_as_percent_of_the_mean_size": null, "mean_absolute_difference_in_changes_between_atoms_as_percent_of_their_mean_size": null}}, "PBEsol's initial-state shifts of all the Ga atoms, with no hole": [{"layer": "GaN", "bonded_to": "four N", "atoms": 80, "mean_eV": 0.0, "range_eV": [-0.05, 0.05]}, {"layer": "Al₀.₂₅Ga₀.₇₅N", "bonded_to": "four N", "atoms": 60, "mean_eV": 0.05, "range_eV": [0.0, 0.09]}], "median minutes for one hole on 32 CPUs, with each functional starting from the last one's orbitals": {"PBEsol": 10.2, "r²SCAN": 7.6, "HSE06": 101.6}, "run_times": ["single points of the ground state in VASP, in PBEsol, then r²SCAN, then HSE06 (320 atoms): 9,010 s on 32 vCPUs (AMD EPYC).", "single points with a core hole in VASP, in PBEsol, then r²SCAN, then HSE06, 4 runs (320 atoms): 5,582 to 10,713 s each on 32 vCPUs (AMD EPYC, Intel Xeon)."]}